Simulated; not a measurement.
{"material": "amorphous As₃₂Ga₁₅Se₅₃", "family": "chalcogenide glasses", "design": {"Ge": 0, "As": 32, "Sb": 0, "Si": 0, "Ga": 15, "chalcogens": {"Se": 100}}, "nominal_atomic_percent": {"As": 32, "Ga": 15, "Se": 53.0}, "method": "One small cell of this glass, which a learned potential quenched from the melt. r²SCAN-D3 in the DFT code relaxed the atoms without spin, in a cell whose volume the potential had set, and HSE06 was run on the result. A gap lies between a cell's highest filled and lowest empty levels at Γ. The gap without tail states leaves about four orbitals per hundred atoms out of each band. The formation energy is from the elements' crystals, with no correction. The quench is many orders of magnitude faster than any real melt's, and the glass has no hydrogen or pores, so a deposited film may be denser or lighter. This composition may crystallise or unmix when it is really melted. In tests r²SCAN-D3 lowered the potential's resting cells by 20 to 75 meV/atom, so the potential's structures are approximate.", "check_against_measurements": "None of these values has been checked against measurements.", "atoms_in_the_cell": {"As": 26, "Ga": 12, "Se": 43}, "shows_crystalline_order": false, "formation_energy_ev_per_atom": -0.224, "r2scan_gap_ev": 0.759, "r2scan_gap_without_tail_states_ev": 1.634, "hse06_gap_ev": 1.115, "hse06_gap_without_tail_states_ev": 2.131, "relaxation": {"converged": true, "steps": 31, "energy_change_ev": -2.9, "largest_force_left_ev_per_angstrom": 0.04}, "structure_from_the_learned_potential": {"cubic_cell_side_angstrom": 13.184, "positions_angstrom": {"As": [[3.463, 11.165, 0.318], [6.764, 2.571, 11.166], [7.469, 2.84, 4.92], [3.902, 1.794, 4.538], [1.504, 7.985, 5.964], [3.115, 12.091, 2.59], [6.676, 8.957, 3.844], [9.64, 13.023, 12.305], [7.167, 11.902, 7.19], [1.812, 0.662, 1.372], [4.096, 6.723, 4.173], [4.651, 3.439, 6.221], [5.393, 11.33, 9.764], [5.989, 5.484, 8.672], [6.811, 11.477, 3.839], [5.061, 13.039, 12.933], [11.399, 8.813, 9.715], [1.57, 10.473, 5.465], [1.242, 4.479, 4.687], [10.731, 2.707, 5.873], [11.368, 11.699, 0.474], [1.673, 6.812, 3.801], [7.775, 4.713, 10.242], [8.46, 2.935, 12.973], [4.152, 4.7, 10.155], [7.202, 1.22, 7.618]], "Ga": [[10.034, 9.165, 2.734], [3.077, 8.417, 11.064], [1.227, 6.258, 12.035], [12.631, 12.193, 8.178], [12.097, 8.073, 13.146], [11.014, 9.084, 6.66], [0.71, 2.2, 7.481], [6.73, 8.271, 11.094], [9.511, 5.832, 4.081], [8.074, 6.338, 0.797], [4.643, 5.442, 12.457], [10.88, 2.333, 9.512]], "Se": [[9.984, 5.381, 1.797], [4.853, 1.72, 7.888], [4.873, 7.878, 12.623], [6.899, 10.64, 11.504], [4.343, 0.131, 10.672], [10.604, 0.274, 8.326], [9.422, 4.169, 8.679], [12.844, 1.714, 5.339], [7.812, 8.68, 1.664], [3.806, 1.772, 0.509], [6.158, 7.849, 8.816], [5.998, 1.8, 3.318], [12.92, 3.507, 9.189], [3.205, 10.282, 9.658], [8.685, 11.88, 5.323], [7.813, 0.811, 9.945], [11.236, 5.042, 5.546], [12.38, 11.005, 5.918], [7.239, 5.218, 4.623], [2.794, 3.446, 3.178], [13.106, 10.511, 9.845], [3.858, 7.708, 6.367], [4.433, 8.803, 2.992], [1.222, 10.69, 3.083], [12.159, 7.383, 7.897], [1.482, 12.287, 12.748], [10.449, 9.755, 12.523], [5.289, 11.691, 5.691], [9.664, 9.904, 8.485], [2.396, 6.408, 9.776], [2.371, 4.173, 6.898], [8.236, 0.774, 0.837], [1.557, 0.148, 8.288], [6.328, 4.664, 0.817], [12.075, 8.058, 2.322], [9.487, 8.242, 4.965], [10.268, 11.547, 2.588], [1.355, 8.622, 12.818], [12.064, 6.024, 11.923], [10.739, 2.008, 12.003], [2.527, 4.897, 0.247], [9.546, 2.226, 3.831], [8.682, 6.977, 11.688]]}}, "structure_relaxed_by_dft": {"cubic_cell_side_angstrom": 13.184, "positions_angstrom": {"As": [[3.012, 11.237, 0.654], [6.965, 2.497, 11.644], [7.951, 2.725, 5.029], [4.319, 1.742, 4.556], [1.009, 8.196, 5.434], [3.074, 12.318, 2.89], [6.673, 9.058, 3.8], [10.103, 12.552, 12.059], [7.138, 11.797, 7.272], [2.002, 1.073, 1.692], [4.108, 6.966, 3.815], [4.822, 3.216, 6.525], [5.047, 11.38, 9.413], [5.639, 5.016, 9.053], [6.736, 11.61, 3.875], [4.891, 12.638, 12.993], [11.571, 9.148, 10.278], [1.313, 10.669, 5.749], [1.682, 4.374, 4.346], [11.2, 3.093, 5.51], [11.57, 11.1, 0.386], [1.817, 6.575, 2.918], [7.633, 4.584, 10.421], [9.025, 2.504, 13.074], [3.87, 4.548, 10.766], [7.148, 1.099, 7.972]], "Ga": [[10.31, 9.195, 2.902], [2.883, 8.499, 10.821], [0.925, 6.525, 12.169], [12.373, 12.488, 8.231], [11.232, 7.096, 0.461], [11.229, 8.944, 6.915], [0.788, 2.214, 7.333], [6.43, 8.194, 10.72], [9.729, 6.002, 4.182], [7.757, 6.641, 0.83], [4.435, 5.795, 12.811], [10.871, 2.417, 9.319]], "Se": [[9.727, 5.614, 1.702], [4.773, 1.519, 8.218], [4.699, 8.177, 12.416], [6.865, 10.545, 10.787], [3.763, 12.797, 10.89], [10.396, 0.602, 7.884], [9.332, 4.297, 8.874], [13.134, 1.774, 5.083], [7.991, 8.97, 1.697], [4.112, 1.588, 0.62], [5.94, 7.286, 8.579], [6.435, 1.754, 3.407], [12.786, 3.691, 8.765], [3.367, 9.784, 8.888], [8.599, 12.103, 5.311], [7.651, 0.665, 10.298], [11.932, 5.203, 4.585], [12.13, 11.124, 6.147], [7.628, 5.156, 4.887], [3.709, 3.733, 3.347], [12.413, 11.424, 10.426], [3.291, 7.653, 5.983], [4.53, 9.118, 2.775], [1.129, 11.001, 3.388], [13.122, 7.634, 7.493], [1.192, 12.726, 0.042], [10.182, 9.239, 12.396], [5.236, 11.757, 5.778], [9.73, 9.331, 8.717], [2.245, 6.195, 10.055], [2.579, 4.001, 6.896], [8.661, 0.314, 0.71], [1.422, 0.15, 8.247], [6.083, 5.038, 1.132], [12.365, 8.242, 2.161], [9.632, 8.343, 5.064], [10.451, 11.53, 2.453], [1.012, 8.894, 12.23], [11.937, 5.665, 11.919], [11.029, 1.708, 11.796], [2.238, 5.35, 0.731], [9.85, 2.251, 3.666], [8.303, 6.844, 11.567]]}}, "run_times": ["a learned potential's quench at 0.5 K/ps in LAMMPS, 4 melts to a run, 4 runs (400 atoms): 7,594 to 7,776 s each on 4 vCPUs (AMD EPYC).", "a learned potential's quench of 6 small cells in LAMMPS (81 atoms): 221 s on 4 vCPUs (AMD EPYC).", "r²SCAN-D3 relaxation, 6 runs (81 atoms): 70 to 388 s each on 16 vCPUs (AMD EPYC, Intel Xeon).", "r²SCAN-D3 single point, 6 runs (81 atoms): 8 to 23 s each on 16 vCPUs (AMD EPYC, Intel Xeon).", "HSE06 single point, 6 runs (81 atoms): 28 to 56 s each on 16 vCPUs (AMD EPYC, Intel Xeon)."]}